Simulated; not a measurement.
{"formula": "FrCl3", "space_group": "Pnma", "property": "effective masses", "method": {"name": "r²SCAN+rVV10 without spin–orbit coupling or phonons, as the bare bands' conductivity masses, averaged over each edge's carriers at 300 K", "program": "The DFT code and BoltzTraP2 26.3.1", "known_error": "We have no test on bands as narrow as its electrons', whose masses depend strongly on the functional, and whose real carriers often hop as small polarons, while in our tests the holes' masses of nine semiconductors were 13% off HSE06's."}, "notes": ["A carrier's mass is the harmonic mean over directions.", "The distance to the next band is the least at one k-point, among the states within 0.1 eV of the edge.", "A density-of-states mass gives the effective density of states at 300 K, and can lie under the conductivity mass where a band isn't parabolic.", "Spin–orbit coupling on its heavy atoms can change the masses markedly.", "Coordinates of k are in the reciprocal axes of the conventional cell.", "The remaining notes are on the crystal's structure and ground state.", "Nearly all the compounds of Fr from which the hull is built are copies of like elements' compounds, so a missing competing phase is likelier than usual.", "DFT overbinds the Cl₃⁻ ion. In our test of the free ion, Cl⁻ and Cl₂ bind by 1.07 eV in CCSD(T), but by 1.50 in r²SCAN and 1.29 in HSE06. So a crystal that holds it can seem more stable than it is, by about that difference for each ion. In our tests on three salts of Br₃⁻ and I₃⁻, which are measured from the solid halogens, r²SCAN and HSE06 differed by under 0.1 eV, against 0.6 to 0.7 for those of F₃⁻.", "The gap of a halide in r²SCAN+rVV10 is typically 25 to 35% too narrow, by our tests."], "values": {"electron_mass_mₑ": 19, "electron_masses_by_direction_mₑ": {"along c": 16, "along a": 17, "along b": 29}, "electron_density_of_states_mass_mₑ": 13, "effective_density_of_conduction_states_at_300_K_per_cm3": 1.2e+21, "conduction_bottom_at": "near k = (0, 0, 0.42)", "distance_to_the_next_conduction_band_eV": 0.0, "hole_mass_mₑ": 2.5, "hole_masses_by_direction_mₑ": {"along c": 1.4, "along a": 2.4, "along b": 16}, "hole_density_of_states_mass_mₑ": 3.4, "effective_density_of_valence_states_at_300_K_per_cm3": 1.5e+20, "valence_top_at": "Γ", "distance_to_the_next_valence_band_eV": 0.0}, "structure": {"cell": {"a": 8.868, "b": 6.401, "c": 9.634}, "sites": [["Fr", "4c", 0.1966, 0.25, 0.0531], ["Cl", "4c", 0.1067, 0.25, 0.5794], ["Cl", "4c", 0.2983, 0.25, 0.3998], ["Cl", "4c", 0.4399, 0.25, 0.7508]], "relaxed_in": "r²SCAN+rVV10", "starting_structure": "a guess, made by putting other elements into another crystal's structure, with its cell estimated from like compounds, by learned potentials and a fit to DFT's volumes"}, "ground_state": {"method": "r²SCAN+rVV10", "program": "dft", "energy_above_hull_meV_per_atom": 0, "magnetic_order": "none"}, "run_times": {"this_property": ["r²SCAN+rVV10 single point with band energies, 5 runs (16 atoms, 24 k-points): from 29 s (bands at 30 k-points) to 1.7 min (bands at 320 k-points) on 16 vCPUs (Intel Xeon), summing to 5.8 min.", "BoltzTraP2, band interpolation and Boltzmann transport (16 atoms, 12 bands, 337 irreducible k-points): 4 s on 4 vCPUs (AMD EPYC).", "Together these used 94 vCPU-minutes."]}}